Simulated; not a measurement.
{"series": "Pairs of As on a site of B with a defect on a site of B in zinc-blende BAs, at the charge 0", "what_changes": "the partner", "about": "These values are gathered from the members' own records, and the series may have further members that aren't given here. A pair of members is compared in the methods that have both. The methods disagree on it if two put it in opposite orders, each by more than any stated margin, and it's otherwise too close to tell if one is within that margin. Signs are counted likewise. A percentage is null where the mean size is within the margin. Agreement between methods doesn't show that they're right.", "quantities": [{"quantity": "the relaxation volume, in Å³", "methods_and_checks": ["Plane-wave PAW DFT, from supercells' stresses, with each method on its own lattice. Against measurements, and as a share of their mean size, HSE06 missed the volumes of 12 dopants in Si, Ge, GaAs and diamond by 20% on average, the pressure shifts of 16 levels in Si, Ge, GaAs and InP by 19%, and the traceless dipoles of 6 defects in Si and diamond by 26%, with every clear sign right. Most of those levels' shifts are largely the band's own. No other host was checked, and so no oxide or nitride."], "members": [{"member": "As on a site of B", "HSE06": 33.3, "DD-r²SCAN": 33.8, "r²SCAN": 34.5, "HSEsol": 32.1}, {"member": "Be on a site of B", "HSE06": 22.5, "DD-r²SCAN": 22.8, "r²SCAN": 23.1}, {"member": "Si on a site of B", "HSE06": 30.0, "DD-r²SCAN": 30.4, "r²SCAN": 30.8}, {"member": "a vacancy of B", "HSE06": 12.7, "DD-r²SCAN": 13.1, "r²SCAN": 13.4}], "agreement": {"margin": 0.7, "all methods": {"on_each_member's_sign": {"agree": 4, "disagree": 0}, "on_each_pair's_order": {"agree": 6, "disagree": 0}}, "DD-r²SCAN against HSE06": {"on_each_member's_sign": {"agree": 4, "disagree": 0}, "on_each_pair's_order": {"agree": 6, "disagree": 0}, "mean_difference": 0.4, "mean_absolute_difference_as_percent_of_the_mean_size": 1.6, "mean_absolute_difference_in_changes_between_members_as_percent_of_their_mean_size": 0.9}, "r²SCAN against HSE06": {"on_each_member's_sign": {"agree": 4, "disagree": 0}, "on_each_pair's_order": {"agree": 6, "disagree": 0}, "mean_difference": 0.825, "mean_absolute_difference_as_percent_of_the_mean_size": 3.4, "mean_absolute_difference_in_changes_between_members_as_percent_of_their_mean_size": 2.7}}}]}